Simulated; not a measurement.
{"title": "Ordered monolayers of R–COOH (R = benzyl) on bare rutile SnO₂(110)", "method": "Plane-wave PAW DFT in VASP 6.6.1, at 0 K with no vibrations. rev-vdW-DF2 relaxed the structures, and r²SCAN+rVV10, optB88-vdW and BEEF-vdW are single points on those. The three vdW-DFs use VASP's recommended PAW datasets at 500 eV, and r²SCAN+rVV10 harder ones at 600 eV. The single points have real-space projectors, a dipole correction and on a metal a finer mesh of k-points than the relaxations. Smearing is Gaussian, of 0.15 eV on a metal and otherwise 0.03, and energies are extrapolated to none. At each density, rigid molecules with extended chains were packed from random starts, the learned potential PET-MAD-S with D3 relaxed and varied the best of those, and DFT relaxed the lowest few. The free molecule is the lowest of up to four conformers, with its chain extended. A second search on the potential began from the lowest arrangements of the heads and their protons that it had found with ethyl tails.", "known_errors": "This kind of calculation missed our marks against measured monolayers, each of which was compared at its measured density, or else at the one with the lowest energy per molecule. For 33 layers the change of work function was off by 0.5 to 0.6 eV (69 to 87%, by the functional), mostly too negative, which is about as poor as guessing one value. Only 8 of those were measured from a clean face, and there rev-vdW-DF2 was off by 0.4 eV (56%). The tilts of 22 were off by 23° (109%), mostly too large. The thicknesses of 13 were off by 18%, and the densities of 18 by 19%, both mostly too small. The energies are unchecked. A second, harder search of 55 random layers found a packing over 0.1 eV lower for 3 of them, by up to 0.3 eV (16%). It moved their changes of work function, which depend strongly on the packing, by about 0.14 eV (12%) on average, and by up to 1.6 eV. Finer k-points moved 16 layers' energies by at most 0.02 eV (0.3% on average). The layer is a perfect crystal with at most three molecules in its cell, on a flat face. So small a cell can space the heads unevenly, which overstates a layer's crowding. A real layer has disordered chains, domains and pinholes, and may rebuild the face, as thiolates do on Cu, Ag and Au by binding adatoms. The search started from the stated form of the head, with acidic protons free to move, so another form may be lower. No barrier to forming the layer, or to its falling apart, was calculated. The energies leave out the entropy that a gas loses on binding, and any solvent, so they don't by themselves say which density forms. ", "face": {"name": "bare rutile SnO₂(110)", "made": "The slab was cut from the bulk crystal, with 4 trilayers, of which the lowest 2 are held. Its back is bare and relaxed. It keeps the lattice constants of r²SCAN+rVV10, and was relaxed again in each layer's own cell.", "caveat": "Binding on this face changes with the number of layers. On the bare slab, split water is bound about 0.1 eV (6%) more weakly than with five or six."}, "molecule": {"formula": "C₈H₈O₂", "smiles": "OC(=O)Cc1ccccc1", "R": "benzyl"}, "equation": "R–COOH → RCOO* + H*", "notation": "* marks what is on the face, and a negative energy is downhill from the clean face and the gas. The H* is on one of the face's anions. A tilt is from the face's normal, and the thickness runs from the clean face's highest atom to each molecule's highest, both other than H, and is averaged over the cell's molecules. The change of work function is that of the vacuum level over the face, against that under the slab. It leaves out band bending.", "layers": [{"molecules_per_nm²": 4.66, "area_per_molecule_Å²": 21.5, "molecules_in_the_cell": 2, "k_points": "3×3", "energy_of_the_equation_per_molecule_eV": {"rev-vdW-DF2": -2.13, "r²SCAN+rVV10": -2.41, "optB88-vdW": -2.4, "BEEF-vdW": -1.65}, "energy_per_area_in_rev-vdW-DF2_eV_per_nm²": -9.9, "change_of_work_function_eV": {"rev-vdW-DF2": -1.9, "r²SCAN+rVV10": -1.96, "optB88-vdW": -1.91, "BEEF-vdW": -1.84}, "tilt_of_each_tail_degrees": [46, 44], "thickness_Å": 6.7, "each_molecule's_bonds_to_the_face_Å": ["O–Sn 2.14, O–Sn 2.20", "none"], "packings_relaxed_with_the_potential": 480, "DFT's_other_packings_above_it_eV_per_molecule": [0.02, 0.13], "notes_on_the_results": {"doubts": ["Not every molecule has a bond to the face, going by distances.", "Protons moved as it relaxed. In each cell the molecules have given 1 to the face, where by the equation they give 2. The values are of the relaxed structure."]}}, {"molecules_per_nm²": 3.11, "area_per_molecule_Å²": 32.2, "molecules_in_the_cell": 2, "k_points": "2×3", "energy_of_the_equation_per_molecule_eV": {"rev-vdW-DF2": -2.75, "r²SCAN+rVV10": -3.1, "optB88-vdW": -3.02, "BEEF-vdW": -2.37}, "energy_per_area_in_rev-vdW-DF2_eV_per_nm²": -8.5, "change_of_work_function_eV": {"rev-vdW-DF2": -1.58, "r²SCAN+rVV10": -1.62, "optB88-vdW": -1.58, "BEEF-vdW": -1.51}, "tilt_of_each_tail_degrees": [66, 61], "thickness_Å": 5.1, "each_molecule's_bonds_to_the_face_Å": ["O–Sn 2.16, O–Sn 2.17", "O–Sn 2.15"], "packings_relaxed_with_the_potential": 480, "DFT's_other_packings_above_it_eV_per_molecule": [0.03, 0.09]}, {"molecules_per_nm²": 2.33, "area_per_molecule_Å²": 42.9, "molecules_in_the_cell": 1, "k_points": "3×3", "energy_of_the_equation_per_molecule_eV": {"rev-vdW-DF2": -2.97, "r²SCAN+rVV10": -3.43, "optB88-vdW": -3.23, "BEEF-vdW": -2.57}, "energy_per_area_in_rev-vdW-DF2_eV_per_nm²": -6.9, "change_of_work_function_eV": {"rev-vdW-DF2": -2.2, "r²SCAN+rVV10": -2.26, "optB88-vdW": -2.2, "BEEF-vdW": -2.14}, "tilt_of_each_tail_degrees": [77], "thickness_Å": 4.1, "each_molecule's_bonds_to_the_face_Å": ["O–Sn 2.16, O–Sn 2.21"], "packings_relaxed_with_the_potential": 215, "DFT's_other_packings_above_it_eV_per_molecule": [0.04, 0.1]}], "between_the_densities": {"molecules_per_nm²_with_the_lowest_energy_per_molecule": {"rev-vdW-DF2": 2.33, "r²SCAN+rVV10": 2.33, "optB88-vdW": 2.33, "BEEF-vdW": 2.33}, "one_density_is_within_0.05_eV_of_the_lowest_in_every_method": true, "energy_of_each_added_molecule_eV": {"from 2.33 to 3.11 per nm²": {"rev-vdW-DF2": -2.1, "r²SCAN+rVV10": -2.1, "optB88-vdW": -2.4, "BEEF-vdW": -1.8}, "from 3.11 to 4.66 per nm²": {"rev-vdW-DF2": -0.9, "r²SCAN+rVV10": -1.0, "optB88-vdW": -1.1, "BEEF-vdW": -0.2}}, "note": "An added molecule's energy is a small difference between two layers, which magnifies their errors several times."}, "structure_of_one_layer": {"molecules_per_nm²": 3.11, "cell_Å": [[-9.087, 1.833, 0.0], [1.224, -7.332, 0.0], [0.0, 0.0, 42.0]], "atoms_Å": ["O -4.55 0.92 1.00 held", "Sn -2.62 -1.83 2.57 held", "Sn -2.01 -5.50 2.16 held", "O -2.03 0.10 2.29 held", "O -3.22 -3.77 2.29 held", "O -4.55 0.92 3.62 held", "O -2.62 -1.83 4.56 held", "Sn -4.55 0.92 5.63 held", "Sn -3.93 -2.75 5.90 held", "O -2.76 -4.42 5.74 held", "O -1.26 -6.58 5.75 held", "O -2.62 -1.83 7.17 held", "O -4.56 0.93 7.77", "Sn -2.63 -1.82 9.24", "Sn -2.02 -5.49 9.10", "O -2.06 0.16 9.14", "O -3.20 -3.82 9.20", "O -4.54 0.88 10.43", "O -0.04 0.03 11.34", "Sn -4.54 0.95 12.50", "Sn -3.91 -2.69 12.68", "O -2.81 -4.40 12.38", "O -1.25 -6.55 12.49", "O -2.60 -1.86 13.95", "O -0.70 -4.58 1.00 held", "Sn -0.00 -0.00 2.57 held", "Sn 0.61 -3.67 2.16 held", "O -7.27 -3.56 2.29 held", "O -0.60 -1.94 2.29 held", "O -0.70 -4.58 3.62 held", "O -0.00 0.00 4.56 held", "Sn -0.70 -4.58 5.63 held", "Sn -1.31 -0.92 5.90 held", "O -0.14 -2.59 5.74 held", "O -7.72 -2.91 5.75 held", "O -0.00 -0.00 7.17 held", "O -0.71 -4.56 7.77", "Sn -0.01 0.01 9.26", "Sn 0.60 -3.66 9.10", "O -7.30 -3.51 9.19", "O -0.57 -1.97 9.21", "O -0.68 -4.60 10.44", "O -5.30 -3.55 11.33", "Sn -0.75 -4.55 12.51", "Sn -1.38 -0.93 12.66", "O -0.16 -2.60 12.50", "O -7.78 -2.88 12.76", "O 0.04 -0.06 14.01", "O -7.17 -0.92 1.00 held", "Sn -5.24 -3.67 2.57 held", "Sn -5.86 -0.00 2.16 held", "O -4.65 -1.73 2.29 held", "O -5.84 -5.60 2.29 held", "O -7.17 -0.92 3.62 held", "O -5.24 -3.67 4.56 held", "Sn -7.17 -0.92 5.63 held", "Sn -6.56 -4.58 5.90 held", "O -6.61 1.08 5.74 held", "O -5.10 -1.08 5.75 held", "O -5.24 -3.67 7.17 held", "O -7.18 -0.90 7.78", "Sn -5.25 -3.65 9.26", "Sn -5.86 0.00 9.09", "O -4.69 -1.68 9.13", "O -5.82 -5.64 9.24", "O -7.15 -0.94 10.47", "O -2.69 -1.77 11.26", "Sn -7.19 -0.89 12.54", "Sn -6.57 -4.55 12.62", "O -6.60 1.12 12.56", "O -5.15 -1.01 12.75", "O -5.25 -3.68 13.99", "O -3.02 -6.05 14.62", "C -2.06 -5.42 15.19", "O -1.10 -4.77 14.64", "C -2.08 -5.46 16.70", "C -1.67 -6.82 17.26", "C -2.27 -8.00 16.83", "C -1.92 -9.22 17.41", "C -0.98 -9.27 18.44", "C -0.37 -8.10 18.87", "C -0.71 -6.88 18.28", "H -3.11 -5.24 17.02", "H -1.41 -4.68 17.08", "H -3.01 -7.98 16.03", "H -2.40 -10.14 17.04", "H -0.72 -10.23 18.90", "H 0.38 -8.12 19.67", "H -0.22 -5.96 18.62", "O -7.53 -0.50 14.63", "C -7.31 -1.25 15.68", "O -6.55 -2.24 15.71", "C -8.07 -0.82 16.93", "C -7.36 0.31 17.64", "C -7.62 1.65 17.33", "C -6.98 2.69 18.01", "C -6.06 2.39 19.02", "C -5.78 1.06 19.33", "C -6.42 0.03 18.65", "H -8.15 -1.69 17.59", "H -9.08 -0.50 16.63", "H -8.37 1.90 16.56", "H -7.20 3.72 17.73", "H -5.56 3.20 19.55", "H -5.05 0.82 20.11", "H -6.19 -1.01 18.89", "H -5.73 -3.06 14.66", "H 0.54 -0.79 14.46"]}, "run_times": ["rev-vdW-DF2 relaxation of a molecule in VASP, with the learned potential PET-MAD-S choosing the steps, 2 runs (18 atoms): 328 to 359 s each on 32 vCPUs (AMD EPYC).", "single points of a molecule in VASP, in rev-vdW-DF2, optB88-vdW, BEEF-vdW (18 atoms): 261 s on 32 vCPUs (Intel Xeon).", "single points of a molecule in VASP, in r²SCAN+rVV10 (18 atoms): 386 s on 32 vCPUs (AMD EPYC).", "search over packings with the learned potential PET-MAD-S and D3, 12 runs (70 to 108 atoms): 520 to 1,808 s each on 32 vCPUs (AMD EPYC, Intel Xeon).", "rev-vdW-DF2 relaxation in VASP, with the learned potential PET-MAD-S choosing the steps, 12 runs (66 to 108 atoms): 524 to 1,609 s each on 32 vCPUs (AMD EPYC, Intel Xeon).", "rev-vdW-DF2 relaxation in VASP, with the learned potential PET-MAD-S choosing the steps, 4 runs (48 atoms): 666 to 883 s each on 16 vCPUs (AMD EPYC).", "single points in VASP, in rev-vdW-DF2, optB88-vdW, BEEF-vdW, 4 runs (66 to 108 atoms): 811 to 1,031 s each on 32 vCPUs (AMD EPYC, Intel Xeon).", "single points in VASP, in r²SCAN+rVV10, 5 runs (48 to 108 atoms): 1,171 to 3,167 s each on 32 vCPUs (AMD EPYC).", "single points in VASP, in rev-vdW-DF2, with spin, 3 runs (66 to 108 atoms): 651 to 952 s each on 32 vCPUs (AMD EPYC, Intel Xeon).", "single points in VASP, in rev-vdW-DF2, optB88-vdW, BEEF-vdW (48 atoms): 855 s on 16 vCPUs (Intel Xeon).", "search over packings with the learned potential PET-MAD-S and D3, 6 runs (59 to 66 atoms): 271 to 473 s each on 16 vCPUs (AMD EPYC, Intel Xeon)."]}